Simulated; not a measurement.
{"material": "P4mm PbTiO₃(100) on Pnma SrHfO₃(010)", "family": "junctions of semiconductors and insulators", "design": {"substrate": "SrHfO3", "film": "PbTiO3", "fit": 1}, "method": "One abrupt interface between two stoichiometric slabs in vacuum, at 0 K, with the film strained to the substrate. Indices are on the axes of each space group's standard setting. Each crystal was relaxed beforehand in r²SCAN+rVV10 in VASP. The learned potential PET-MAD ranked its faces and endings, and with D3 chose the arrangement, and but for magnetic metals and some other magnets set the film's thinning and inner displacements and each slab's far face, which DFT holds as they are. r²SCAN+rVV10 in our DFT code (PAW, 480 eV, dipole correction) relaxed up to 6 Å on each side of the interface, and the same atoms of each slab alone, for up to three pairs of endings. The values are those of the pair with the highest work of separation less the cost of its two cuts, which is the potential's less what the bare slabs gain in DFT. Band edges are those of the unstrained bulk crystals in HSE06, plus any spin–orbit shift from r²SCAN in VASP, lined up by the atoms' potentials in each slab's middle, and followed to the interface along any field there.", "check_against_measurements": {"summary": "The valence offsets were compared with published measurements on 103 pairs, whatever face was measured, and the conduction offsets on 40, many of them derived from measured gaps. They were 0.91 and 0.93 eV off (root mean square). Half of the valence offsets were within 0.38 eV, but 19 missed by over 1 eV, and the worst by 3.9 eV. Sorted afterwards, those with a face that is said to be made neutral by a partly filled plane, or with a warning of a field, did no better than predicting no change, and those with a gap of over 6 eV were about 1.2 eV off. The work and the dipole are unchecked. About a fifth of the library was added after this comparison: most of its magnets, ordered alloys and semimetals, every crystal of over 24 atoms, and those with Pr, Nd or a noble gas.", "properties": {"valence offset": {"bar": "missed, with a mean error in a change of 0.92 eV, against a bar of 0.35 and 1.76 for predicting no change", "least_change_taken_as_resolved": "0.95 eV"}, "conduction offset": {"bar": "missed, with a mean error in a change of 0.70 eV, against a bar of 0.35 and 1.42 for predicting no change", "least_change_taken_as_resolved": "0.95 eV"}}}, "warnings": ["Nothing tests how far the two crystals would react in time, or whether this interface could be grown. Other faces, endings or oxygen contents can give very different values."], "substrate": {"formula": "SrHfO3", "space_group": "Pnma", "lattice_lengths_A": [5.779, 8.146, 5.761], "face": "(010)", "cells_in_the_ending": 1, "outer_planes_before_relaxing": "Sr₂O₂, Hf₂O₂ at 1.9 Å, O₂ at 2.3 Å", "on_the_relaxed_bare_face": "each element's outermost atom lies at a depth of 0.0 Å for O, 0.2 Å for Sr and 2.0 Å for Hf", "hse06_gap_eV": 5.74, "r2scan_rvv10_gap_without_spin_orbit_coupling_eV": 4.77, "spin_orbit_coupling_included": true, "bare_ionisation_energy_eV": 5.26, "bare_electron_affinity_eV": -0.48}, "film": {"formula": "PbTiO3", "space_group": "P4mm", "lattice_lengths_A": [3.895, 3.895, 4.133], "face": "(100)", "cells_in_the_ending": 1, "outer_planes_before_relaxing": "TiO₂, PbO at 1.9 Å", "on_the_relaxed_bare_face": "each element's outermost atom lies at a depth of 0.0 Å for O, 0.1 Å for Ti and 1.8 Å for Pb", "note": "The lattice lengths are the unstrained crystal's, and the bare levels the strained film's.", "hse06_gap_eV": 2.86, "r2scan_rvv10_gap_without_spin_orbit_coupling_eV": 2.0, "spin_orbit_coupling_included": true, "bare_ionisation_energy_eV": 6.04, "bare_electron_affinity_eV": 3.18}, "fit": "2 cells of PbTiO₃(100) on 1 of SrHfO₃(010), with [01-1] along [001], in 33.3 Å² and 100 atoms; the film is strained by +4.8% and −1.3% in the plane and −1.3% along its normal", "values": {"valence_offset_eV": 1.24, "conduction_offset_eV": -1.65, "work_of_separation_J_per_m2": 3.07, "shortest_distance_across_A": 1.91, "interface_dipole_eV": 2.01, "alignment": "straddling (type I), with the lower conduction edge in PbTiO₃ and the higher valence edge in PbTiO₃"}, "standard_errors": {}, "definitions": {"valence_offset_eV": "The film's valence edge less the substrate's.", "conduction_offset_eV": "The film's conduction edge less the substrate's.", "work_of_separation_J_per_m2": "The energy to part the interface into two relaxed slabs, with the film still strained.", "shortest_distance_across_A": "The shortest distance between an atom of the substrate and one of the film.", "interface_dipole_eV": "How far joining raises the film's levels against the substrate's, from where a common vacuum level puts them."}, "search": ["the learned potential PET-MAD, with D3's dispersion, relaxed 64 placings of 4 pairs of endings, and has a work of separation of 3.13 J/m² for this one", "SrHfO₃ ends, before relaxing and in one cell of its face, in Sr₂O₂, Hf₂O₂ at 1.9 Å, O₂ at 2.3 Å", "PbTiO₃ ends, before relaxing and in one cell of its face, in TiO₂, PbO at 1.9 Å"], "other_endings": ["in the same DFT with SrHfO₃ ending in Hf₂O₂, O₂ at 0.6 Å, Sr₂O₂ at 2.3 Å, which ranks 0.68 J/m² behind: valence offset +0.99 eV, conduction offset −1.90 eV, dipole +0.22 eV and work of separation 2.39 J/m², with a bare ionisation energy of 6.80 eV for SrHfO₃ and Ti–O nearest across (its joined cell's furthest atom, of O, moved 0.62 Å)", "in the same DFT with SrHfO₃ ending in Hf₂O₂, O₂ at 0.6 Å, Sr₂O₂ at 2.3 Å and PbTiO₃ ending in PbO, TiO₂ at 1.9 Å, which ranks 0.95 J/m² behind: valence offset +1.07 eV, conduction offset −1.81 eV, dipole −0.47 eV and work of separation 2.12 J/m², with a bare ionisation energy of 6.80 eV for SrHfO₃, a bare ionisation energy of 5.26 eV for PbTiO₃ and O–Hf nearest across (its joined cell's furthest atom, of Pb, moved 0.19 Å)"], "bonding": "shortest distance across 1.91 Å (Ti–O, the film's atom first); contacts within 1.17 times their covalent radii and 0.7 Å of both atoms' shortest: Ti–O 6.0 per nm² at 1.91 Å, O–Sr 24.0 per nm² at 2.59–2.94 Å", "structure": {"cell_A": [[5.761, 0.0, 0.0], [0.0, 5.779, 0.0], [0.0, 0.0, 51.2]], "symbols": "O O Hf Hf O O Sr Sr O O O O Hf Hf O O Sr Sr O O O O Hf Hf O O Sr Sr O O O O Hf Hf O O Sr Sr O O O O Hf Hf O O Sr Sr O O Pb O Ti O O Pb O Ti O O Pb O Ti O O Pb O Ti O O Pb O Ti O O Pb O Ti O O Pb O Ti O O Pb O Ti O O Pb O Ti O O Pb O Ti O O", "substrate_atoms": 50, "positions_from_the_learned_potential_A": [[4.23, 1.35, 6.82], [4.41, 4.24, 6.81], [2.94, 2.9, 7.07], [5.71, 0.01, 7.07], [1.5, 4.38, 7.25], [1.38, 1.49, 7.25], [2.84, 0.08, 8.88], [0.04, 2.96, 8.88], [3.25, 2.84, 9.01], [5.4, 5.72, 9.0], [1.24, 1.65, 10.75], [1.64, 4.54, 10.75], [0.01, 5.77, 11.05], [2.87, 2.88, 11.05], [4.5, 4.15, 11.33], [4.14, 1.26, 11.33], [2.91, 5.64, 13.07], [5.73, 2.75, 13.07], [2.49, 2.97, 13.07], [0.39, 0.08, 13.07], [4.14, 1.26, 14.82], [4.5, 4.15, 14.82], [2.88, 2.89, 15.11], [0.0, 0.0, 15.11], [1.62, 4.52, 15.4], [1.26, 1.63, 15.4], [2.85, 0.14, 17.15], [0.03, 3.03, 17.15], [3.27, 2.81, 17.15], [5.37, 5.7, 17.15], [1.26, 1.63, 18.89], [1.62, 4.52, 18.89], [0.0, 0.0, 19.18], [2.88, 2.89, 19.18], [4.5, 4.15, 19.48], [4.14, 1.26, 19.48], [2.91, 5.64, 21.24], [5.73, 2.75, 21.24], [2.5, 2.98, 21.22], [0.39, 0.09, 21.22], [4.1, 1.23, 23.01], [4.54, 4.12, 23.01], [2.86, 2.89, 23.25], [0.02, 0.0, 23.25], [1.68, 4.58, 23.5], [1.19, 1.7, 23.5], [2.88, 0.15, 25.34], [5.76, 3.05, 25.34], [3.15, 2.79, 25.3], [5.49, 5.69, 25.3], [5.76, 3.4, 44.32], [0.0, 5.63, 44.39], [5.76, 0.21, 42.57], [4.28, 1.33, 42.55], [1.49, 1.33, 42.54], [5.72, 3.26, 40.56], [0.02, 5.63, 40.59], [5.73, 0.22, 38.69], [4.33, 1.34, 38.69], [1.46, 1.35, 38.69], [5.66, 3.25, 36.77], [0.04, 5.64, 36.77], [5.73, 0.22, 34.84], [4.33, 1.34, 34.85], [1.46, 1.35, 34.84], [5.66, 3.25, 32.92], [0.04, 5.64, 32.92], [5.76, 0.22, 31.01], [4.33, 1.35, 30.96], [1.45, 1.37, 31.05], [5.75, 3.26, 29.12], [0.1, 5.63, 29.1], [5.73, 0.22, 27.17], [4.32, 1.38, 27.28], [1.37, 1.41, 27.03], [2.88, 0.51, 44.32], [2.88, 2.74, 44.39], [2.87, 3.1, 42.57], [1.4, 4.22, 42.55], [4.37, 4.21, 42.54], [2.84, 0.38, 40.56], [2.9, 2.74, 40.59], [2.85, 3.11, 38.69], [1.45, 4.23, 38.69], [4.34, 4.24, 38.69], [2.78, 0.36, 36.77], [2.92, 2.75, 36.77], [2.85, 3.11, 34.84], [1.45, 4.23, 34.85], [4.34, 4.24, 34.84], [2.78, 0.36, 32.92], [2.92, 2.75, 32.92], [2.84, 3.11, 31.01], [1.45, 4.26, 31.04], [4.33, 4.24, 30.98], [2.86, 0.37, 29.12], [2.79, 2.75, 29.1], [2.91, 3.11, 27.17], [1.51, 4.3, 27.02], [4.33, 4.26, 27.28]], "relaxed_positions_A": [[4.23, 1.35, 6.82], [4.41, 4.24, 6.81], [2.94, 2.9, 7.07], [5.71, 0.01, 7.07], [1.5, 4.38, 7.25], [1.38, 1.49, 7.25], [2.84, 0.08, 8.88], [0.04, 2.96, 8.88], [3.25, 2.84, 9.01], [5.4, 5.72, 9.0], [1.24, 1.65, 10.75], [1.64, 4.54, 10.75], [0.01, 5.77, 11.05], [2.87, 2.88, 11.05], [4.5, 4.15, 11.33], [4.14, 1.26, 11.33], [2.91, 5.64, 13.07], [5.73, 2.75, 13.07], [2.49, 2.97, 13.07], [0.39, 0.08, 13.07], [4.14, 1.26, 14.82], [4.5, 4.15, 14.82], [2.88, 2.89, 15.11], [0.0, 0.0, 15.11], [1.62, 4.52, 15.4], [1.26, 1.63, 15.4], [2.85, 0.14, 17.15], [0.03, 3.03, 17.15], [3.27, 2.81, 17.15], [5.37, 5.7, 17.15], [1.26, 1.63, 18.89], [1.62, 4.52, 18.89], [0.0, 0.0, 19.18], [2.88, 2.89, 19.18], [4.5, 4.15, 19.48], [4.14, 1.26, 19.48], [2.91, 5.63, 21.23], [5.73, 2.74, 21.23], [2.5, 2.98, 21.22], [0.38, 0.09, 21.22], [4.1, 1.23, 23.01], [4.54, 4.12, 23.02], [2.86, 2.89, 23.25], [0.02, 0.0, 23.25], [1.69, 4.58, 23.5], [1.19, 1.69, 23.5], [2.89, 0.15, 25.34], [5.76, 3.04, 25.34], [3.15, 2.8, 25.3], [5.49, 5.69, 25.3], [5.76, 3.4, 44.33], [0.0, 5.63, 44.4], [5.76, 0.21, 42.59], [4.28, 1.33, 42.56], [1.49, 1.32, 42.56], [5.72, 3.26, 40.57], [0.02, 5.63, 40.6], [5.73, 0.22, 38.7], [4.33, 1.34, 38.7], [1.46, 1.35, 38.7], [5.66, 3.25, 36.78], [0.04, 5.64, 36.78], [5.73, 0.22, 34.85], [4.33, 1.34, 34.86], [1.46, 1.35, 34.86], [5.66, 3.25, 32.93], [0.04, 5.64, 32.93], [5.76, 0.22, 31.01], [4.33, 1.35, 30.97], [1.45, 1.37, 31.06], [5.74, 3.25, 29.12], [0.11, 5.64, 29.11], [5.73, 0.22, 27.17], [4.32, 1.38, 27.28], [1.38, 1.41, 27.03], [2.88, 0.51, 44.33], [2.88, 2.74, 44.4], [2.88, 3.1, 42.59], [1.4, 4.21, 42.56], [4.37, 4.21, 42.56], [2.84, 0.38, 40.57], [2.9, 2.74, 40.6], [2.85, 3.11, 38.7], [1.45, 4.23, 38.7], [4.35, 4.24, 38.7], [2.78, 0.36, 36.78], [2.92, 2.75, 36.78], [2.85, 3.11, 34.85], [1.45, 4.23, 34.86], [4.35, 4.24, 34.86], [2.78, 0.36, 32.93], [2.92, 2.75, 32.93], [2.85, 3.11, 31.01], [1.45, 4.26, 31.05], [4.33, 4.24, 30.98], [2.86, 0.36, 29.12], [2.78, 2.75, 29.11], [2.9, 3.11, 27.17], [1.51, 4.3, 27.02], [4.32, 4.27, 27.29]], "largest_force_eV_per_A": 0.007}, "run_times": ["structure search with the learned potential PET-MAD and D3 (100 atoms): 259 s on 16 vCPUs (Intel Xeon).", "r²SCAN+rVV10 potentials and edges of a bulk crystal in our DFT code, 2 runs (5 to 20 atoms): 4 to 13 s each on 16 vCPUs (AMD EPYC).", "HSE06 band edges of a bulk crystal in our DFT code (20 atoms): 32 s on 60 vCPUs (AMD EPYC).", "HSE06 band edges of a bulk crystal in our DFT code (5 atoms): 10 s on 16 vCPUs (AMD EPYC).", "r²SCAN+rVV10 relaxation of a slab in our DFT code, 7 runs (50 to 100 atoms): 27 to 572 s each on 16 vCPUs (AMD EPYC, Intel Xeon).", "r²SCAN+rVV10 single point of a slab in our DFT code, 7 runs (50 to 100 atoms): 13 to 72 s each on 16 vCPUs (AMD EPYC, Intel Xeon)."]}